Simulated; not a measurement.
{"formula": "SrPd2In2", "space_group": "Pnma", "property": "orbital make-up of the electronic states", "method": {"name": "r²SCAN, with Löwdin's projections of the states", "program": "our DFT code", "known_error": "In our tests on 61 crystals, our DFT code and VASP agreed within 0.05 eV on a centre and 1 point on a share nine times in ten, but another choice of orbitals often changes a share by 10 to 60% of itself, and typically moves a centre by 0.1 eV, or by 0.3 for an early metal's d and 0.7 for a metal's p."}, "notes": ["Our DFT code projects the states on free atoms' orbitals, made orthogonal by Löwdin's method, and our own script averages over energy, so counts and shares are approximate.", "A shell's centre is the mean energy of the middle 80% of its filled states, over all its element's atoms, and its marks are the means around their 10% and 90% points. Its count includes its share of the bonds, so a formally empty shell has one too.", "Energies are from the Fermi level, and states are counted down to −12 eV, or −17 for In 5s and In 5p. A shell may have gaps between its marks, so its centre is a mean and needn't be a level. Weight in a distant band can pull a mark far out, and the centre too.", "Densities of states are of both spins, and are converged to about 5%, except beside narrow peaks and in dips. Those at the Fermi level are averaged over about 0.1 eV, so beside a steep edge they take in its tail.", "The rest of the states lies in shells that aren't named, such as most elements' outer s, or in no orbital, as between the atoms. Most metals' empty p shells aren't projected on, so their neighbours' counts and shares take in part of that weight.", "The empty d shell of Sr is projected on for the shares, and not for the counts.", "The d shell of Sr is wide enough to take in part of the neighbours' states, so its weight at the Fermi level can be too high.", "These states are calculated without spin–orbit coupling, which would split In 5p."], "structure": {"cell": {"a": 8.52, "b": 4.575, "c": 11.978}, "sites": [["Sr", "4c", 0.2138, 0.25, 0.1632], ["Pd", "4c", 0.411, 0.25, 0.4774], ["Pd", "4c", 0.4712, 0.25, 0.8385], ["In", "4c", 0.1015, 0.25, 0.4495], ["In", "4c", 0.1357, 0.25, 0.8566]], "relaxed_in": "r²SCAN", "starting_structure": "a guess, made by putting other elements into another crystal's structure, and relaxing or resizing it with learned potentials"}, "values": {"filled_shells": {"Pd 4d": {"electrons_per_atom": 9.4, "centre_eV": -2.97, "lower_mark_eV": -4.1, "upper_mark_eV": -2.0}, "In 5s": {"electrons_per_atom": 1.3, "centre_eV": -5.59, "lower_mark_eV": -7.7, "upper_mark_eV": -1.3}, "In 5p": {"electrons_per_atom": 2.2, "centre_eV": -2.53, "lower_mark_eV": -5.6, "upper_mark_eV": -0.3}}, "states_at_the_fermi_level_per_eV_per_atom": 0.47, "mean_states_per_eV_per_atom_in_ranges_from_the_fermi_level": {"−1.5 to 0 eV": 0.42, "−0.3 to 0 eV": 0.48, "0 to 0.3 eV": 0.42, "0 to 1.5 eV": 0.43}, "shares_at_the_fermi_level_percent": {"In 5p": 51, "Pd 4d": 17, "Sr 4d": 16, "In 5s": 6, "the rest": 9}, "states_at_the_fermi_level_per_eV_per_atom_of_its_element": {"Sr 4d": 0.39, "Pd 4d": 0.2, "In 5s": 0.072, "In 5p": 0.61}}, "ground_state": {"method": "r²SCAN", "program": "our DFT code", "energy_above_hull_meV_per_atom": 25, "magnetic_order": "none"}, "notes_on_the_results": {"notes": ["Within 1.5 eV of the Fermi level the density of states, per eV and atom and averaged over about 0.1 eV, is highest (0.52) at +0.55 eV. Within 1.5 eV of the Fermi level it is lowest (0.29) at +1.40 eV."]}, "run_times": {"this_property": ["Our DFT code, r²SCAN single point with density of states, 2 runs (20 atoms, 96 k-points, 672-point k-mesh for the density of states): 2.3 to 2.8 min each on 16 vCPUs (Intel Xeon).", "Of these, the runs added for the analysis of the shells (methods run: r²SCAN) used 37 vCPU-minutes.", "Of these, the runs added for the analysis of the Fermi level (methods run: r²SCAN) used 45 vCPU-minutes.", "A calculation may also rest on runs that weren't added for it."]}}